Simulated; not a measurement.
{"material": "P4₂/nmc Nb₄O₅(201) on Fd-3m Si(111)", "family": "metals on semiconductors and insulators", "design": {"substrate": "Si", "film": "Nb4O5", "fit": 1}, "method": "One abrupt interface between two stoichiometric slabs in vacuum, at 0 K, with the film strained to the substrate. Indices are on the axes of each space group's standard setting. Each crystal was relaxed beforehand in r²SCAN+rVV10 in VASP. The learned potential PET-MAD ranked its faces and endings, and with D3 chose the arrangement, and but for magnetic metals and some other magnets set the film's thinning and inner displacements and each slab's far face, which DFT holds as they are. r²SCAN+rVV10 in our DFT code (PAW, 480 eV, dipole correction) relaxed up to 6 Å on each side of the interface, and the same atoms of each slab alone, for up to three pairs of endings. The values are those of the pair with the highest work of separation less the cost of its two cuts, which is the potential's less what the bare slabs gain in DFT. Band edges are those of the unstrained bulk crystals in HSE06, plus any spin–orbit shift from r²SCAN in VASP, lined up by the atoms' potentials in each slab's middle, and followed to the interface along any field there.", "check_against_measurements": {"summary": "The barriers were compared with published measurements on 249 pairs, whatever face was measured and with a pair's two barriers related by its measured gap, and were 0.45 eV off for electrons and 0.53 for holes (root mean square), with the largest misses on wide gaps. Their differences between two substrates under one metal beat predicting none, though for electrons only narrowly without the gaps of over 5 eV, but those between two metals on one substrate didn't: they were 0.44 eV off against 0.38, though 70% of those measured at 0.2 eV or more had the right sign. The works were compared with those of 62 pairs, mostly from liquid drops on ceramics or glass and then raised by 28% (the median by which the solid metals' calculated surface energies exceed their liquids' measured surface tensions), and were 0.76 J/m² too high on average, most of all on nitrides, SiC and diamond, and their differences were worse than predicting none (1.04 against 0.54 J/m²). The dipole is unchecked. Where two metals' barriers were calculated to differ by 0.65 eV or more, the measured difference was typically a third of that, so a ranking of metals is the calculation's, and may not hold in real contacts. The 25 electron barriers that were calculated at 0.6 eV or less, with 1.5 eV or more for holes, were 0.5 eV too low on average. About a fifth of the library was added after this comparison: most of its magnets, ordered alloys and semimetals, every crystal of over 24 atoms, and those with Pr, Nd or a noble gas. Eleven electron barriers with those metals, seven of them Cr's, were then 0.77 eV off, or 0.43 without Cr on BN, which was 2.2 eV too low. Three more were stopped unfinished.", "properties": {"electron barrier": {"bar": "missed, with an error in a change of substrate of 0.63 eV, against a bar of 0.40 and 1.31 for predicting no change", "least_change_taken_as_resolved": "0.65 eV"}, "hole barrier": {"bar": "missed, with an error in a change of substrate of 0.80 eV, against a bar of 0.40 and 1.71 for predicting no change", "least_change_taken_as_resolved": "0.8 eV"}}, "failed": {"a barrier's change between two metals on one substrate": "an error of 0.44 eV, against a bar of 0.40 and 0.38 for predicting no change", "work of separation": "an error in a change of 1.04 J/m², against a bar of 0.45 and 0.54 for predicting no change"}}, "warnings": ["Nothing tests how far the two crystals would react in time, or whether this interface could be grown. Other faces, endings or oxygen contents can give very different values."], "caution": "Some of these results are doubtful; see the notes after them.", "substrate": {"formula": "Si", "space_group": "Fd-3m", "lattice_lengths_A": [5.431, 5.431, 5.431], "face": "(111)", "cells_in_the_ending": 1, "outer_planes_before_relaxing": "Si, Si at 0.8 Å", "hse06_gap_eV": 1.12, "r2scan_rvv10_gap_without_spin_orbit_coupling_eV": 0.72, "spin_orbit_coupling_included": false}, "film": {"formula": "Nb4O5", "space_group": "P4_2/nmc", "lattice_lengths_A": [6.645, 6.645, 4.8], "face": "(201)", "cells_in_the_ending": 1, "outer_planes_before_relaxing": "O₃, NbO₂ at 0.4 Å, Nb₆ at 0.9 Å, NbO₂ at 1.3 Å", "on_the_relaxed_bare_face": "each element's outermost atom lies at a depth of 0.0 Å for O and 0.6 Å for Nb", "note": "The lattice lengths are the unstrained crystal's, and the bare levels the strained film's.", "bare_work_function_eV": 3.74}, "fit": "1 cell of Nb₄O₅(201) on 6 of Si(111), with [010] along [1-21], in 76.6 Å² and 192 atoms; the film is strained by +0.1% and −1.3% in the plane and +0.6% along its normal", "values": {"electron_barrier_eV": 0.58, "hole_barrier_eV": 0.54, "shortest_distance_across_A": 1.72}, "standard_errors": {}, "definitions": {"electron_barrier_eV": "The substrate's conduction edge less the Fermi level.", "hole_barrier_eV": "The Fermi level less the substrate's valence edge.", "shortest_distance_across_A": "The shortest distance between an atom of the substrate and one of the film."}, "search": ["the learned potential PET-MAD, with D3's dispersion, relaxed 32 placings, and has a work of separation of 2.16 J/m² for this one", "Si ends, before relaxing and in one cell of its face, in Si, Si at 0.8 Å", "Nb₄O₅ ends, before relaxing and in one cell of its face, in O₃, NbO₂ at 0.4 Å, Nb₆ at 0.9 Å, NbO₂ at 1.3 Å", "the far face of Si, away from the interface, is capped with hydrogen, which the count of atoms includes"], "bonding": "shortest distance across 1.72 Å (O–Si, the film's atom first); contacts within 1.17 times their covalent radii and 0.7 Å of both atoms' shortest: O–Si 2.6 per nm² at 1.72–1.76 Å, Nb–Si 7.8 per nm² at 2.57–3.21 Å", "structure": {"cell_A": [[0.0, 6.652, 0.0], [-11.521, 0.0, 0.0], [0.0, 0.0, 51.84]], "symbols": "Si Si Si Si Si Si Si Si Si Si Si Si Si Si Si Si H Si Si Si Si Si Si Si Si Si Si Si Si Si Si Si Si H Si Si Si Si Si Si Si Si Si Si Si Si Si Si Si Si H Si Si Si Si Si Si Si Si Si Si Si Si Si Si Si Si H Si Si Si Si Si Si Si Si Si Si Si Si Si Si Si Si H Si Si Si Si Si Si Si Si Si Si Si Si Si Si Si Si H O O O O O Nb Nb Nb Nb Nb Nb Nb Nb O O O O O O O O O O Nb Nb Nb Nb Nb Nb Nb Nb O O O O O O O O O O Nb Nb Nb Nb Nb Nb Nb Nb O O O O O O O O O O Nb Nb Nb Nb Nb Nb Nb Nb O O O O O O O O O O Nb Nb Nb Nb Nb Nb Nb Nb O O O O O", "substrate_atoms": 102, "positions_from_the_learned_potential_A": [[-7.67, 0.0, 8.08], [-5.75, 1.11, 8.83], [-5.75, 1.11, 11.18], [-7.67, 2.22, 11.96], [-7.68, 2.22, 14.31], [-7.68, -0.0, 15.09], [-7.68, -0.0, 17.44], [-5.76, 1.11, 18.23], [-5.76, 1.11, 20.58], [-7.68, 2.22, 21.36], [-7.68, 2.22, 23.72], [-7.68, -0.0, 24.5], [-7.71, 0.02, 26.81], [-5.79, 1.1, 27.56], [-5.88, 1.06, 29.88], [-7.74, 2.35, 30.67], [-7.67, 0.01, 6.58], [-9.59, 3.33, 8.08], [-7.67, 4.44, 8.83], [-7.67, 4.44, 11.18], [-9.59, 5.55, 11.96], [-9.6, 5.54, 14.31], [-9.6, 3.33, 15.09], [-9.6, 3.33, 17.44], [-7.68, 4.43, 18.23], [-7.68, 4.43, 20.58], [-9.6, 5.54, 21.36], [-9.6, 5.54, 23.72], [-9.6, 3.33, 24.5], [-9.6, 3.33, 26.86], [-7.68, 4.48, 27.6], [-7.72, 4.56, 29.95], [-9.67, 5.54, 30.94], [-9.59, 3.33, 6.58], [-3.83, 0.0, 8.08], [-1.91, 1.11, 8.83], [-1.91, 1.11, 11.18], [-3.83, 2.22, 11.96], [-3.84, 2.22, 14.31], [-3.84, -0.0, 15.09], [-3.84, -0.0, 17.44], [-1.92, 1.11, 18.23], [-1.92, 1.11, 20.58], [-3.84, 2.22, 21.36], [-3.84, 2.22, 23.72], [-3.84, -0.0, 24.5], [-3.83, 6.64, 26.87], [-1.92, 1.11, 27.71], [-1.91, 1.03, 30.08], [-3.98, 2.04, 30.73], [-3.83, 0.01, 6.58], [-5.75, 3.33, 8.08], [-3.83, 4.44, 8.83], [-3.83, 4.44, 11.18], [-5.75, 5.55, 11.96], [-5.76, 5.54, 14.31], [-5.76, 3.33, 15.09], [-5.76, 3.33, 17.44], [-3.84, 4.43, 18.23], [-3.84, 4.43, 20.58], [-5.76, 5.54, 21.36], [-5.76, 5.54, 23.72], [-5.76, 3.33, 24.5], [-5.77, 3.33, 26.84], [-3.84, 4.4, 27.62], [-3.82, 4.32, 29.96], [-5.65, 5.53, 30.79], [-5.75, 3.33, 6.58], [-11.51, 0.0, 8.08], [-9.59, 1.11, 8.83], [-9.59, 1.11, 11.18], [-11.51, 2.22, 11.96], [-0.0, 2.22, 14.31], [-11.52, -0.0, 15.09], [-11.52, -0.0, 17.44], [-9.6, 1.11, 18.23], [-9.6, 1.11, 20.58], [0.0, 2.22, 21.36], [0.0, 2.22, 23.72], [-11.52, -0.0, 24.5], [-0.01, 6.65, 26.87], [-9.6, 1.11, 27.63], [-9.6, 1.06, 29.99], [-11.42, 2.19, 30.87], [-11.51, 0.01, 6.58], [-1.91, 3.33, 8.08], [-11.51, 4.44, 8.83], [-11.51, 4.44, 11.18], [-1.91, 5.55, 11.96], [-1.92, 5.54, 14.31], [-1.92, 3.33, 15.09], [-1.92, 3.33, 17.44], [-0.0, 4.43, 18.23], [-0.0, 4.43, 20.58], [-1.92, 5.54, 21.36], [-1.92, 5.54, 23.72], [-1.92, 3.33, 24.5], [-1.91, 3.31, 26.86], [-11.51, 4.42, 27.64], [-11.49, 4.38, 29.99], [-1.92, 5.41, 30.77], [-1.91, 3.33, 6.58], [-1.83, 3.42, 45.25], [-1.83, 6.61, 45.26], [-4.79, 5.02, 44.95], [-7.4, 3.58, 44.98], [-7.4, 6.45, 44.97], [-2.77, 1.69, 44.73], [-8.82, 5.02, 44.34], [-5.5, 0.25, 44.44], [-5.5, 3.14, 44.44], [-0.13, 6.34, 44.13], [-0.14, 3.69, 44.13], [-8.06, 1.69, 44.26], [-2.73, 5.02, 44.07], [-9.63, 3.1, 43.94], [-9.63, 0.28, 43.94], [-0.91, 1.69, 43.62], [-3.56, 3.09, 43.46], [-3.55, 0.29, 43.45], [-5.84, 3.59, 42.52], [-5.84, 6.45, 42.52], [-8.56, 5.02, 42.45], [-11.32, 3.59, 42.07], [-11.32, 6.45, 42.07], [-6.69, 1.69, 42.02], [-1.26, 5.02, 41.76], [-9.39, 0.38, 41.73], [-9.39, 3.01, 41.73], [-3.98, 6.38, 41.5], [-3.98, 3.66, 41.5], [-0.6, 1.69, 41.46], [-6.67, 5.02, 41.2], [-2.04, 3.12, 41.12], [-2.03, 0.26, 41.12], [-4.78, 1.69, 40.92], [-7.52, 3.13, 40.74], [-7.52, 0.26, 40.74], [-9.77, 3.6, 39.77], [-9.77, 6.43, 39.78], [-0.99, 5.01, 39.57], [-3.73, 3.6, 39.37], [-3.73, 6.44, 39.37], [-10.59, 1.69, 39.25], [-5.18, 5.02, 39.0], [-1.77, 0.33, 39.0], [-1.78, 3.05, 39.0], [-7.9, 6.38, 38.75], [-7.9, 3.66, 38.76], [-4.49, 1.69, 38.76], [-10.61, 5.02, 38.5], [-5.94, 3.11, 38.38], [-5.94, 0.27, 38.38], [-8.68, 1.69, 38.18], [-11.42, 3.11, 37.98], [-11.42, 0.28, 37.98], [-2.16, 3.61, 37.03], [-2.15, 6.47, 37.02], [-4.89, 5.01, 36.82], [-7.65, 3.57, 36.63], [-7.65, 6.43, 36.63], [-2.98, 1.71, 36.54], [-9.08, 4.99, 36.24], [-5.69, 0.34, 36.28], [-5.71, 3.04, 36.24], [-0.27, 6.36, 36.01], [-0.28, 3.71, 36.02], [-8.42, 1.68, 35.98], [-3.01, 5.05, 35.78], [-9.87, 3.09, 35.59], [-9.84, 0.21, 35.56], [-1.08, 1.73, 35.35], [-3.83, 3.14, 35.25], [-3.84, 0.29, 35.26], [-6.11, 3.55, 34.2], [-6.08, 6.41, 34.28], [-8.63, 4.88, 34.13], [-0.05, 3.66, 33.87], [-0.06, 6.45, 33.82], [-6.95, 1.64, 33.83], [-1.55, 5.07, 33.41], [-9.61, 0.25, 33.46], [-9.65, 2.99, 33.48], [-4.17, 6.4, 33.32], [-4.12, 3.66, 33.35], [-0.87, 1.74, 33.35], [-6.9, 5.02, 33.0], [-2.25, 3.17, 32.87], [-2.31, 0.38, 33.04], [-4.53, 1.82, 32.34], [-7.84, 2.92, 32.33], [-7.79, 0.21, 32.6]], "relaxed_positions_A": [[-7.67, 0.0, 8.08], [-5.75, 1.11, 8.83], [-5.75, 1.11, 11.18], [-7.67, 2.22, 11.96], [-7.68, 2.22, 14.31], [-7.68, 0.0, 15.09], [-7.68, 0.0, 17.44], [-5.76, 1.11, 18.23], [-5.76, 1.11, 20.58], [-7.68, 2.22, 21.36], [-7.68, 2.22, 23.72], [-7.68, 0.0, 24.5], [-7.7, 0.01, 26.81], [-5.79, 1.1, 27.57], [-5.86, 1.06, 29.89], [-7.7, 2.36, 30.68], [-7.67, 0.01, 6.58], [-9.59, 3.33, 8.08], [-7.67, 4.44, 8.83], [-7.67, 4.44, 11.18], [-9.59, 5.55, 11.96], [-9.6, 5.54, 14.31], [-9.6, 3.33, 15.09], [-9.6, 3.33, 17.44], [-7.68, 4.43, 18.23], [-7.68, 4.43, 20.58], [-9.6, 5.54, 21.36], [-9.6, 5.54, 23.72], [-9.6, 3.33, 24.5], [-9.59, 3.31, 26.85], [-7.67, 4.47, 27.59], [-7.67, 4.57, 29.93], [-9.63, 5.5, 30.94], [-9.59, 3.33, 6.58], [-3.83, 0.0, 8.08], [-1.91, 1.11, 8.83], [-1.91, 1.11, 11.18], [-3.83, 2.22, 11.96], [-3.84, 2.22, 14.31], [-3.84, 0.0, 15.09], [-3.84, 0.0, 17.44], [-1.92, 1.11, 18.23], [-1.92, 1.11, 20.58], [-3.84, 2.22, 21.36], [-3.84, 2.22, 23.72], [-3.84, 0.0, 24.5], [-3.83, 6.63, 26.89], [-1.91, 1.1, 27.73], [-1.9, 1.02, 30.13], [-3.98, 2.06, 30.77], [-3.83, 0.01, 6.58], [-5.75, 3.33, 8.08], [-3.83, 4.44, 8.83], [-3.83, 4.44, 11.18], [-5.75, 5.55, 11.96], [-5.76, 5.54, 14.31], [-5.76, 3.33, 15.09], [-5.76, 3.33, 17.44], [-3.84, 4.43, 18.23], [-3.84, 4.43, 20.58], [-5.76, 5.54, 21.36], [-5.76, 5.54, 23.72], [-5.76, 3.33, 24.5], [-5.76, 3.33, 26.84], [-3.83, 4.38, 27.65], [-3.79, 4.34, 30.01], [-5.63, 5.54, 30.84], [-5.75, 3.33, 6.58], [-11.51, 0.0, 8.08], [-9.59, 1.11, 8.83], [-9.59, 1.11, 11.18], [-11.51, 2.22, 11.96], [0.0, 2.22, 14.31], [-11.52, 0.0, 15.09], [-11.52, 0.0, 17.44], [-9.6, 1.11, 18.23], [-9.6, 1.11, 20.58], [0.0, 2.22, 21.36], [0.0, 2.22, 23.72], [-11.52, 0.0, 24.5], [-0.01, 6.64, 26.88], [-9.6, 1.1, 27.66], [-9.57, 1.06, 30.03], [-11.41, 2.18, 30.9], [-11.51, 0.01, 6.58], [-1.91, 3.33, 8.08], [-11.51, 4.44, 8.83], [-11.51, 4.44, 11.18], [-1.91, 5.55, 11.96], [-1.92, 5.54, 14.31], [-1.92, 3.33, 15.09], [-1.92, 3.33, 17.44], [0.0, 4.43, 18.23], [0.0, 4.43, 20.58], [-1.92, 5.54, 21.36], [-1.92, 5.54, 23.72], [-1.92, 3.33, 24.5], [-1.91, 3.29, 26.86], [-11.5, 4.4, 27.63], [-11.45, 4.36, 29.97], [-1.85, 5.4, 30.77], [-1.91, 3.33, 6.58], [-1.87, 3.45, 45.27], [-1.87, 6.64, 45.27], [-4.83, 5.04, 44.97], [-7.44, 3.61, 44.99], [-7.44, 6.48, 44.99], [-2.81, 1.72, 44.75], [-8.85, 5.04, 44.36], [-5.54, 0.27, 44.46], [-5.54, 3.16, 44.46], [-0.17, 6.37, 44.14], [-0.17, 3.72, 44.14], [-8.1, 1.72, 44.27], [-2.77, 5.04, 44.08], [-9.67, 3.13, 43.95], [-9.67, 0.3, 43.95], [-0.95, 1.71, 43.63], [-3.59, 3.11, 43.47], [-3.59, 0.32, 43.47], [-5.88, 3.61, 42.53], [-5.88, 6.48, 42.53], [-8.59, 5.04, 42.46], [-11.36, 3.61, 42.09], [-11.36, 6.48, 42.09], [-6.73, 1.72, 42.03], [-1.3, 5.04, 41.77], [-9.43, 0.4, 41.75], [-9.43, 3.03, 41.74], [-4.01, 6.4, 41.51], [-4.01, 3.69, 41.52], [-0.64, 1.72, 41.48], [-6.71, 5.04, 41.22], [-2.07, 3.15, 41.14], [-2.07, 0.28, 41.14], [-4.81, 1.72, 40.94], [-7.56, 3.15, 40.76], [-7.56, 0.28, 40.75], [-9.81, 3.63, 39.79], [-9.81, 6.46, 39.79], [-1.03, 5.04, 39.58], [-3.77, 3.62, 39.39], [-3.77, 6.46, 39.38], [-10.63, 1.72, 39.27], [-5.22, 5.04, 39.01], [-1.81, 0.35, 39.01], [-1.81, 3.08, 39.01], [-7.94, 6.41, 38.76], [-7.94, 3.68, 38.77], [-4.53, 1.72, 38.77], [-10.64, 5.04, 38.51], [-5.98, 3.13, 38.39], [-5.98, 0.29, 38.39], [-8.72, 1.72, 38.2], [-11.46, 3.13, 37.99], [-11.46, 0.3, 37.99], [-2.18, 3.63, 37.04], [-2.18, 6.49, 37.04], [-4.93, 5.04, 36.82], [-7.68, 3.6, 36.63], [-7.67, 6.46, 36.63], [-3.02, 1.73, 36.57], [-9.1, 5.02, 36.26], [-5.71, 0.36, 36.3], [-5.72, 3.06, 36.27], [-0.29, 6.38, 36.02], [-0.29, 3.75, 36.04], [-8.45, 1.71, 35.97], [-3.02, 5.06, 35.77], [-9.9, 3.13, 35.56], [-9.88, 0.24, 35.55], [-1.1, 1.75, 35.38], [-3.85, 3.14, 35.27], [-3.86, 0.32, 35.3], [-6.11, 3.58, 34.24], [-6.1, 6.44, 34.3], [-8.67, 4.94, 34.13], [-0.06, 3.69, 33.86], [-0.07, 6.49, 33.76], [-6.98, 1.66, 33.82], [-1.57, 5.1, 33.46], [-9.6, 0.3, 33.46], [-9.65, 3.07, 33.44], [-4.2, 6.43, 33.37], [-4.18, 3.73, 33.36], [-0.92, 1.78, 33.43], [-6.87, 5.04, 33.03], [-2.28, 3.18, 32.96], [-2.34, 0.41, 33.08], [-4.56, 1.84, 32.37], [-7.79, 2.97, 32.33], [-7.77, 0.26, 32.56]], "largest_force_eV_per_A": 0.045}, "notes_on_the_results": {"warnings": ["Alone, the slab of Si has states deep in its gap, as a face that isn't fully reconstructed does. Its bare levels, the dipole and the work may therefore be far from a real surface's, and so may the line-up where the crystals hardly bond."]}, "run_times": ["structure search with the learned potential PET-MAD and D3 (192 atoms): 337 s on 16 vCPUs (AMD EPYC).", "r²SCAN+rVV10 potentials and edges of a bulk crystal in our DFT code (2 atoms): 5 s on 16 vCPUs (Intel Xeon).", "HSE06 band edges of a bulk crystal in our DFT code (2 atoms): 6 s on 16 vCPUs (Intel Xeon).", "r²SCAN+rVV10 relaxation of a slab in our DFT code, 3 runs (90 to 192 atoms): 72 to 745 s each on 16 vCPUs (Intel Xeon).", "r²SCAN+rVV10 single point of a slab in our DFT code (192 atoms): 205 s on 60 vCPUs (AMD EPYC).", "r²SCAN+rVV10 single point of a slab in our DFT code, 2 runs (90 to 102 atoms): 97 to 171 s each on 16 vCPUs (Intel Xeon)."]}